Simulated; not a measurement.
{"subject": "Diffusion of O in place of N, with one N vacancy, along the (10-12) twin boundary of TaN (WC type)", "series": ["Vacancies, alone or with a guest, diffusing along the (10-12) twin boundary of TaN (WC type), in which the moving element changes", "Diffusion of O in place of N, with one N vacancy, along grain boundaries of TaN (WC type), in which the boundary changes"], "method": "Plane-wave PAW r²SCAN, at a cutoff of 540 eV, with no spin–orbit coupling, zero-point energy, tunnelling or entropy. The periodic cell has 176 sites and one defect, 8.3 Å from its images. Its size is fixed, as are the atoms at its second boundary, 14.3 Å away. The perfect crystal's cell has 128 sites, and meshes that are about as dense. The perfect crystal's lowest form was also relaxed in r²SCAN in a cell of 432 sites. That changes its lowest energy by -0.14 eV in r²SCAN, and the segregation energies count from there. PBEsol and RPBE take r²SCAN's change. The perfect crystal's barriers are still the smaller cell's. A learned potential proposed the defect's forms and the hops between them, some of several atoms at once, within about 4.5 Å of the boundary. An optimiser of ours then relaxed on r²SCAN's forces the forms that might be lowest, and the forms and saddles of the lowest routes, aiming at 0.03 eV/Å, on 5 k-points and with a Gaussian smearing of 0.25 eV. Those runs had no spin. It passed by those of the host's hops that the potential, corrected by the case's DFT results, put about 0.3 eV or more under their route's top. Hops in which atoms pass from site to site in a ring round the cell were left out. Each relaxed hop was traced from end to end, in steps that move no atom by more than about 1 Å, so a short one may have no points but its ends and its top. No frequencies were calculated. Each energy is a single point on 29 k-points, with a search for lower electronic states, extrapolated from a smearing of 0.15 eV. There the program solves a few k-points and interpolates to the rest, and the search's trials take a coarser mesh. The other methods are such single points on r²SCAN's deciding structures, on 29 k-points, scaled to their own volume of TaN: PBEsol (510 eV, lengths × 0.9954) and RPBE (510 eV, lengths × 1.0098). Lengths, charges and moments are r²SCAN's. A route is a chain of hops that carries O on without end, at least partly along the named direction, and its migration barrier is its highest point over that defect's lowest form. A guest and its vacancy or extra atom travel together, within about half the cell's width, so routes on which they part are left out. Of the host's atoms only N was sent from site to site, so forms and routes with antisites weren't sought, though any that turned up count. They could raise or lower the barrier. Each migration barrier counts from the lowest state in its own cell, so where the boundary binds the mover it can have a higher one than the crystal and still carry more.", "known_errors": "In random cases without a gap, a second search, twice as hard and on another potential, changed the easiest direction's value by 0.03 eV on average (2% of the mean value), and by over 0.1 eV in 4 of 32, and the other direction's by 0.02 eV on average (1% of the mean value), and by over 0.1 eV in 3 of 32. In tests, mostly of metals' grain boundaries, a new search in a cell of about twice the area changed the easiest direction's value by 0.15 eV on average (8% of the mean value), and by over 0.1 eV in 7 of 12, and the other direction's by 0.13 eV on average (6% of the mean value), and by over 0.1 eV in 3 of 11. One ordered boundary or interface at 0 K isn't a real one, which is more disordered and has many routes. ", "lab_check": "Too few measurements could be compared to pass or fail our migration barriers in conducting compounds. The mean error of r²SCAN was 1.56 eV for 3 loosely measured activation energies of guests in films of TiN (205% of their size, with all of ours too high). Such measurements disagree widely, and a film may have open gaps between its grains.", "clean_boundary": {"method": "r²SCAN", "crystal": "WC type", "disorientation_deg": 82.25, "energy_J_m2": 1.331, "excess_volume_A": 0.49, "work_of_separation_J_m2": 5.27, "roomiest_hole_radius_A": 2.19, "roomiest_hole_radius_in_the_bulk_A": 1.84, "repeat_in_coincidence_cells": 1, "found_by": "A search of 13,492 trials on interatomic potentials, ranked by the learned PET-MAD, varied the grains' slide, the boundary's number of atoms and its repeat, at the crystal's composition. r²SCAN relaxed the lowest candidates, and this is the lowest of those that ended soundly, or the simplest that ties with it."}, "doubts": ["Some of these results are doubtful; see the notes after them."], "in_the_perfect_crystal": [{"defect": "O in place of N, with one N vacancy", "searched": {"PET-MAD": {"starts": 41, "forms": 11, "paths": 71}, "r²SCAN": {"forms": 9, "paths": 2, "further_tops_looked_at": 2}}, "forms": [{"form": "A", "O": {"neighbours_A": {"Ta": [2.23, 2.23, 2.23, 2.27, 2.27, 2.27]}, "next_atom_beyond_those_A": 2.86, "Voronoi_volume_A3": 11.0, "from_the_nearest_N_site_A": 0.03, "Bader_charge_e": -1.34, "moment_muB": 0.0}, "emptiest_N_site_before_it_was_emptied": {"neighbours_A": {"Ta": [2.23, 2.23, 2.23, 2.23, 2.23, 2.23]}, "next_atom_beyond_those_A": 2.88, "Voronoi_volume_A3": 10.8}, "nearest_atom_to_that_site_now_A": 2.23, "O_to_that_A": 2.91, "over_the_lowest_form_eV": {"r²SCAN": 0.0}}, {"form": "B", "O": {"neighbours_A": {"Ta": [2.24, 2.24, 2.25, 2.25, 2.26, 2.27]}, "next_atom_beyond_those_A": 2.87, "Voronoi_volume_A3": 11.0, "from_the_nearest_N_site_A": 0.01, "Bader_charge_e": -1.33, "moment_muB": 0.01}, "emptiest_N_site_before_it_was_emptied": {"neighbours_A": {"Ta": [2.23, 2.23, 2.23, 2.23, 2.23, 2.23]}, "next_atom_beyond_those_A": 2.88, "Voronoi_volume_A3": 10.8}, "nearest_atom_to_that_site_now_A": 2.21, "O_to_that_A": 4.13, "over_the_lowest_form_eV": {"r²SCAN": 0.02}}, {"form": "C", "O": {"neighbours_A": {"Ta": [2.24, 2.24, 2.25, 2.25, 2.26, 2.26]}, "next_atom_beyond_those_A": 2.89, "Voronoi_volume_A3": 11.2, "from_the_nearest_N_site_A": 0.01, "Bader_charge_e": -1.34, "moment_muB": 0.01}, "emptiest_N_site_before_it_was_emptied": {"neighbours_A": {"Ta": [2.23, 2.23, 2.23, 2.23, 2.23, 2.23]}, "next_atom_beyond_those_A": 2.88, "Voronoi_volume_A3": 10.8}, "nearest_atom_to_that_site_now_A": 2.23, "O_to_that_A": 2.95, "over_the_lowest_form_eV": {"r²SCAN": 0.07}}], "main_hops": [{"hop": 1, "between_forms": ["C", "C"], "atoms_that_move_A": [["O", 2.96]], "O_at_the_top": {"neighbours_A": {"Ta": [2.01, 2.01, 2.38, 2.39, 2.39, 2.39], "N": [2.24]}, "next_atom_beyond_those_A": 3.0, "Voronoi_volume_A3": 11.5, "Bader_charge_e": -1.39}, "top_over_its_two_ends_eV": {"r²SCAN": [3.2, 3.2]}, "top_over_the_lowest_form_eV": {"r²SCAN": 3.27}}, {"hop": 2, "between_forms": ["C", "C"], "atoms_that_move_A": [["N", 2.91]], "N_at_the_top": {"neighbours_A": {"Ta": [2.01, 2.01, 2.34, 2.34, 2.34, 2.34], "N": [2.24]}, "next_atom_beyond_those_A": 3.09, "Voronoi_volume_A3": 11.2, "Bader_charge_e": -1.72}, "top_over_its_two_ends_eV": {"r²SCAN": [4.0, 4.0]}, "top_over_the_lowest_form_eV": {"r²SCAN": 4.07}}], "lowest_route_in_any_direction": {"hops_in_a_repeat": 4, "repeat_A": 2.94, "highest_hop": 2, "migration_barrier_eV": {"r²SCAN": 4.07, "PBEsol": 3.66, "RPBE": 3.52}}}], "at_the_boundary": [{"defect": "O in place of N, with one N vacancy", "searched": {"PET-MAD": {"starts": 122, "forms": 149, "paths": 975}, "r²SCAN": {"forms": 34, "paths": 20, "further_tops_looked_at": 8}}, "forms": [{"form": "A", "O": {"height_A": 2.8, "neighbours_A": {"Ta": [2.17, 2.17, 2.23, 2.31, 2.32]}, "next_atom_beyond_those_A": 2.8, "Voronoi_volume_A3": 12.0, "from_the_nearest_N_site_A": 0.03, "Bader_charge_e": -1.32}, "emptiest_N_site_before_it_was_emptied": {"height_A": 1.75, "neighbours_A": {"Ta": [2.04, 2.04, 2.14, 2.14, 2.26]}, "next_atom_beyond_those_A": 2.68, "Voronoi_volume_A3": 10.3}, "nearest_atom_to_that_site_now_A": 1.98, "O_to_that_A": 5.54, "over_the_lowest_form_eV": {"r²SCAN": 0.0}}, {"form": "B", "O": {"height_A": 0.23, "neighbours_A": {"Ta": [2.12, 2.14, 2.2, 2.35, 2.56]}, "next_atom_beyond_those_A": 2.68, "Voronoi_volume_A3": 12.0, "from_the_nearest_N_site_A": 0.06, "Bader_charge_e": -1.34}, "emptiest_N_site_before_it_was_emptied": {"height_A": 0.2, "neighbours_A": {"Ta": [2.12, 2.14, 2.14, 2.29, 2.29]}, "next_atom_beyond_those_A": 2.7, "Voronoi_volume_A3": 11.2}, "nearest_atom_to_that_site_now_A": 2.09, "O_to_that_A": 2.98, "over_the_lowest_form_eV": {"r²SCAN": 0.05}}, {"form": "C", "O": {"height_A": 1.76, "neighbours_A": {"Ta": [2.06, 2.09, 2.14, 2.14, 2.3]}, "next_atom_beyond_those_A": 2.66, "Voronoi_volume_A3": 10.4, "from_the_nearest_N_site_A": 0.02, "Bader_charge_e": -1.34}, "emptiest_N_site_before_it_was_emptied": {"height_A": 0.2, "neighbours_A": {"Ta": [2.12, 2.14, 2.14, 2.29, 2.29]}, "next_atom_beyond_those_A": 2.7, "Voronoi_volume_A3": 11.2}, "nearest_atom_to_that_site_now_A": 2.1, "O_to_that_A": 4.96, "over_the_lowest_form_eV": {"r²SCAN": 0.38}}, {"form": "D", "O": {"height_A": 0.25, "neighbours_A": {"Ta": [2.12, 2.19, 2.19]}, "next_atom_beyond_those_A": 2.48, "Voronoi_volume_A3": 12.5, "from_the_nearest_N_site_A": 0.06, "Bader_charge_e": -1.35}, "emptiest_N_site_before_it_was_emptied": {"height_A": 1.61, "neighbours_A": {"Ta": [2.11, 2.12, 2.12, 2.13, 2.13]}, "next_atom_beyond_those_A": 2.7, "Voronoi_volume_A3": 11.1}, "nearest_atom_to_that_site_now_A": 2.1, "O_to_that_A": 2.7, "over_the_lowest_form_eV": {"r²SCAN": 0.6}}, {"form": "E", "O": {"height_A": 2.76, "neighbours_A": {"Ta": [2.24, 2.25, 2.26, 2.26, 2.31, 2.34]}, "next_atom_beyond_those_A": 2.84, "Voronoi_volume_A3": 11.3, "from_the_nearest_N_site_A": 0.02, "Bader_charge_e": -1.35}, "emptiest_N_site_before_it_was_emptied": {"height_A": 1.75, "neighbours_A": {"Ta": [2.04, 2.04, 2.14, 2.14, 2.26]}, "next_atom_beyond_those_A": 2.68, "Voronoi_volume_A3": 10.3}, "nearest_atom_to_that_site_now_A": 1.99, "O_to_that_A": 4.04, "over_the_lowest_form_eV": {"r²SCAN": 0.84}}, {"form": "F", "O": {"height_A": 0.67, "neighbours_A": {"Ta": [1.97, 2.18, 2.21, 2.23], "N": [2.31]}, "next_atom_beyond_those_A": 2.65, "Voronoi_volume_A3": 12.7, "from_the_nearest_N_site_A": 1.53, "Bader_charge_e": -1.34}, "emptiest_N_site_before_it_was_emptied": {"height_A": 0.2, "neighbours_A": {"Ta": [2.12, 2.14, 2.14, 2.29, 2.29]}, "next_atom_beyond_those_A": 2.7, "Voronoi_volume_A3": 11.2}, "nearest_atom_to_that_site_now_A": 1.56, "O_to_that_A": 1.56, "over_the_lowest_form_eV": {"r²SCAN": 2.36}}, {"form": "G", "O": {"height_A": 0.26, "neighbours_A": {"Ta": [2.12, 2.19, 2.19, 2.36, 2.46]}, "next_atom_beyond_those_A": 2.7, "Voronoi_volume_A3": 12.2, "from_the_nearest_N_site_A": 0.06, "Bader_charge_e": -1.35, "moment_muB": 0.0}, "emptiest_N_site_before_it_was_emptied": {"height_A": 1.61, "neighbours_A": {"Ta": [2.11, 2.12, 2.12, 2.13, 2.13]}, "next_atom_beyond_those_A": 2.7, "Voronoi_volume_A3": 11.1}, "nearest_atom_to_that_site_now_A": 1.98, "O_to_that_A": 2.71, "host_atoms_well_off_their_sites": 1, "over_the_lowest_form_eV": {"r²SCAN": 2.85}}, {"form": "H", "O": {"height_A": 0.61, "neighbours_A": {"Ta": [2.03, 2.04, 2.05]}, "next_atom_beyond_those_A": 2.47, "Voronoi_volume_A3": 11.4, "from_the_nearest_N_site_A": 2.37, "Bader_charge_e": -1.38}, "emptiest_N_site_before_it_was_emptied": {"height_A": 1.75, "neighbours_A": {"Ta": [2.04, 2.04, 2.14, 2.14, 2.26]}, "next_atom_beyond_those_A": 2.68, "Voronoi_volume_A3": 10.3}, "nearest_atom_to_that_site_now_A": 2.0, "O_to_that_A": 3.08, "over_the_lowest_form_eV": {"r²SCAN": 3.11}}, {"form": "I", "O": {"height_A": 1.75, "neighbours_A": {"Ta": [2.09, 2.1, 2.13, 2.15, 2.34]}, "next_atom_beyond_those_A": 2.66, "Voronoi_volume_A3": 10.6, "from_the_nearest_N_site_A": 0.03, "Bader_charge_e": -1.33}, "emptiest_N_site_before_it_was_emptied": {"height_A": 2.75, "neighbours_A": {"Ta": [2.21, 2.24, 2.24, 2.26, 2.27, 2.27]}, "next_atom_beyond_those_A": 2.86, "Voronoi_volume_A3": 11.0}, "nearest_atom_to_that_site_now_A": 2.19, "O_to_that_A": 3.99, "host_atoms_well_off_their_sites": 1, "over_the_lowest_form_eV": {"r²SCAN": 3.12}}], "main_hops": [{"hop": 1, "between_forms": ["B", "F"], "atoms_that_move_A": [["O", 1.59]], "O_at_the_top": {"height_A": 0.67, "neighbours_A": {"Ta": [1.97, 2.18, 2.21, 2.23], "N": [2.31]}, "next_atom_beyond_those_A": 2.65, "Voronoi_volume_A3": 12.7, "Bader_charge_e": -1.34}, "top": "Its higher end, as no barrier was found between the two.", "top_over_its_two_ends_eV": {"r²SCAN": [2.31, 0.0]}, "top_over_the_lowest_form_eV": {"r²SCAN": 2.36}}, {"hop": 2, "between_forms": ["G", "D"], "atoms_that_move_A": [["N", 1.99]], "N_at_the_top": {"height_A": 1.47, "neighbours_A": {"Ta": [1.96, 1.97, 2.05, 2.39]}, "next_atom_beyond_those_A": 2.83, "Voronoi_volume_A3": 12.7, "Bader_charge_e": -1.77, "moment_muB": 0.03}, "top_over_its_two_ends_eV": {"r²SCAN": [0.68, 2.92]}, "top_over_the_lowest_form_eV": {"r²SCAN": 3.53}}, {"hop": 3, "between_forms": ["H", "E"], "atoms_that_move_A": [["O", 2.45]], "O_at_the_top": {"height_A": 1.32, "neighbours_A": {"Ta": [1.9, 1.91, 1.97], "N": [2.46]}, "next_atom_beyond_those_A": 3.16, "Voronoi_volume_A3": 13.6, "Bader_charge_e": -1.33}, "top_over_its_two_ends_eV": {"r²SCAN": [1.45, 3.73]}, "top_over_the_lowest_form_eV": {"r²SCAN": 4.56}}, {"hop": 4, "between_forms": ["C", "I"], "atoms_that_move_A": [["N", 2.58]], "N_at_the_top": {"height_A": 1.26, "neighbours_A": {"Ta": [1.88, 1.88, 2.02]}, "next_atom_beyond_those_A": 3.04, "Voronoi_volume_A3": 14.1, "Bader_charge_e": -1.6}, "top_over_its_two_ends_eV": {"r²SCAN": [4.63, 1.89]}, "top_over_the_lowest_form_eV": {"r²SCAN": 5.01}}], "lowest_route_along_[1-210]": {"hops_in_a_repeat": 8, "repeat_A": {"[1-210]": 2.94, "[10-1-1]": 0.0}, "highest_hop": 2, "migration_barrier_eV": {"r²SCAN": 3.53, "PBEsol": 3.53, "RPBE": 3.24}}, "lowest_route_along_[10-1-1]": {"hops_in_a_repeat": 16, "repeat_A": {"[1-210]": 0.0, "[10-1-1]": 5.85}, "highest_hop": 4, "migration_barrier_eV": {"r²SCAN": 5.01, "PBEsol": 4.9, "RPBE": 4.53}}}], "result": {"in the perfect crystal": {"migration_barrier_eV": {"r²SCAN": 4.07, "PBEsol": 3.66, "RPBE": 3.52}}, "along [1-210]": {"migration_barrier_eV": {"r²SCAN": 3.53, "PBEsol": 3.53, "RPBE": 3.24}}, "along [10-1-1]": {"migration_barrier_eV": {"r²SCAN": 5.01, "PBEsol": 4.9, "RPBE": 4.53}}, "segregation_energy_eV_negative_if_bound": {"r²SCAN": -3.11, "PBEsol": -2.94, "RPBE": -2.88}, "easiest_top_over_the_lowest_state_in_the_perfect_crystal_eV": {"r²SCAN": 0.42, "PBEsol": 0.59, "RPBE": 0.36}, "easiest_direction_less_the_perfect_crystal_eV": {"r²SCAN": -0.55, "PBEsol": -0.13, "RPBE": -0.28}, "agreement": "The methods agree on the sign. In r²SCAN, PBEsol and RPBE the migration barrier is lower along the boundary. They span 0.42 eV, or 76% of the largest.", "with_the_segregation_energy_counted": {"about": "That difference plus the segregation energy is the change in the activation energy of the flux that this defect carries, while it's dilute and in equilibrium with the perfect crystal. A strongly bound one soon fills its sites, and then gains less. Another defect may carry more.", "easiest_direction_less_the_perfect_crystal_eV": {"r²SCAN": -3.66, "PBEsol": -3.07, "RPBE": -3.16}, "agreement": "The methods agree on the sign. In r²SCAN, PBEsol and RPBE that flux has a lower activation energy along the boundary. They span 0.59 eV, or 16% of the largest."}, "log10_rates": {"about": "The common logarithm of (kT/h) exp(−E/kT), per second, with that migration barrier as E. The prefactor is assumed, and entropies and correlation are left out, so it may be off by a few powers of ten. It's for a defect that is already there.", "at_100_C": {"easiest direction": {"r²SCAN": -34.8, "PBEsol": -34.8, "RPBE": -30.9, "spread": 3.9}, "perfect crystal": {"r²SCAN": -42.1, "PBEsol": -36.5, "RPBE": -34.7, "spread": 7.4}}, "at_400_C": {"easiest direction": {"r²SCAN": -13.3, "PBEsol": -13.3, "RPBE": -11.1, "spread": 2.2}, "perfect crystal": {"r²SCAN": -17.3, "PBEsol": -14.3, "RPBE": -13.2, "spread": 4.1}}}}, "structures": {"of": "O in place of N, with one N vacancy, at the boundary, relaxed in r²SCAN", "cell_A": [[5.873, 5.8473, 0.0], [-5.873, 5.8473, 0.0], [0.0, 0.0, 28.5803]], "boundary_at_z_A": 14.29, "symbols": "Ta Ta Ta Ta Ta Ta Ta Ta Ta Ta Ta Ta N N N N N N N N N N N N Ta Ta Ta Ta Ta Ta Ta Ta Ta Ta Ta Ta Ta Ta Ta Ta Ta Ta Ta Ta Ta Ta Ta Ta Ta Ta Ta Ta Ta Ta Ta Ta Ta Ta Ta Ta Ta Ta Ta Ta Ta Ta Ta Ta Ta Ta Ta Ta Ta Ta Ta Ta Ta Ta Ta Ta Ta Ta Ta Ta Ta Ta Ta Ta Ta Ta Ta Ta Ta Ta Ta Ta Ta Ta Ta Ta N N N N N N N N N N N N N N N N N N N N N N N N N N N N N N N N N N N N N N N N N N N N N N N N N N N N N N N N N N N N N N N N N N N N N N N N N N O", "lowest_form_A": [[-1.47, 10.4, 0.21], [-2.94, 7.7, 1.79], [-1.47, 7.28, 27.57], [1.47, 4.55, 0.21], [0.0, 1.85, 1.79], [1.47, 1.44, 27.57], [1.47, 10.4, 0.21], [-0.0, 7.7, 1.79], [1.47, 7.28, 27.57], [4.4, 10.4, 0.21], [2.94, 7.7, 1.79], [4.4, 7.28, 27.57], [-2.94, 6.3, 0.2], [-2.94, 9.8, 1.61], [-1.47, 10.99, 26.83], [0.0, 0.46, 0.2], [-0.0, 3.95, 1.61], [1.47, 5.14, 26.83], [-0.0, 6.3, 0.2], [-0.0, 9.8, 1.61], [1.47, 10.99, 26.83], [2.94, 6.3, 0.2], [2.94, 9.8, 1.61], [4.4, 10.99, 26.83], [-1.47, 9.98, 3.15], [-2.94, 6.38, 4.39], [-1.47, 8.59, 5.66], [-2.94, 10.8, 6.91], [-1.47, 7.18, 8.17], [-2.94, 9.38, 9.44], [-1.45, 11.6, 10.67], [-2.93, 8.0, 12.0], [-1.48, 10.23, 13.28], [-1.49, 7.14, 14.47], [-2.97, 9.81, 16.04], [-1.47, 7.56, 17.42], [-2.95, 11.17, 18.68], [-1.47, 8.96, 19.93], [-2.94, 6.74, 21.19], [-1.47, 10.37, 22.45], [-2.94, 8.16, 23.71], [-1.47, 5.95, 24.95], [-2.94, 9.56, 26.24], [1.47, 4.14, 3.15], [0.0, 0.53, 4.39], [1.47, 2.74, 5.66], [0.0, 4.96, 6.91], [1.47, 1.32, 8.18], [0.0, 3.53, 9.44], [1.47, 5.74, 10.66], [-0.0, 2.15, 11.99], [1.47, 4.44, 13.28], [1.46, 1.17, 14.47], [0.0, 3.99, 16.06], [1.46, 1.71, 17.41], [0.0, 5.32, 18.66], [1.47, 3.11, 19.93], [0.0, 0.89, 21.19], [1.47, 4.52, 22.44], [0.0, 2.31, 23.71], [1.47, 0.1, 24.95], [0.0, 3.71, 26.24], [1.47, 9.98, 3.15], [0.0, 6.38, 4.38], [1.47, 8.59, 5.66], [0.0, 10.81, 6.91], [1.47, 7.17, 8.16], [0.0, 9.38, 9.43], [1.47, 11.58, 10.7], [-0.0, 7.97, 11.95], [1.47, 10.15, 13.27], [1.47, 7.16, 14.49], [0.03, 9.8, 16.05], [1.47, 7.56, 17.43], [0.01, 11.17, 18.68], [1.47, 8.96, 19.94], [-0.0, 6.74, 21.19], [1.47, 10.37, 22.45], [0.0, 8.16, 23.71], [1.47, 5.95, 24.95], [0.0, 9.56, 26.24], [4.4, 9.98, 3.15], [2.94, 6.38, 4.38], [4.41, 8.59, 5.66], [2.94, 10.81, 6.91], [4.4, 7.17, 8.17], [2.94, 9.38, 9.43], [4.39, 11.6, 10.67], [2.94, 7.97, 11.94], [4.42, 10.22, 13.27], [4.42, 7.2, 14.45], [2.94, 9.84, 16.07], [4.41, 7.58, 17.43], [2.94, 11.17, 18.66], [4.4, 8.96, 19.94], [2.94, 6.74, 21.19], [4.4, 10.37, 22.45], [2.94, 8.16, 23.71], [4.4, 5.95, 24.95], [2.94, 9.56, 26.25], [-1.47, 6.34, 2.82], [-2.94, 8.54, 4.01], [-1.47, 10.77, 5.24], [-2.94, 7.14, 6.5], [-1.47, 9.36, 7.76], [-2.93, 11.57, 9.01], [-1.46, 7.94, 10.26], [-2.93, 10.16, 11.55], [-1.47, 6.55, 12.54], [-2.93, 11.25, 14.49], [-2.95, 7.72, 15.87], [-2.94, 9.01, 18.27], [-1.47, 6.78, 19.52], [-2.94, 10.41, 20.77], [-1.47, 8.19, 22.03], [-2.94, 5.98, 23.28], [-1.47, 9.6, 24.54], [-2.94, 7.38, 25.83], [1.47, 0.49, 2.82], [0.0, 2.7, 4.01], [1.47, 4.92, 5.24], [0.0, 1.29, 6.5], [1.47, 3.51, 7.76], [-0.0, 5.72, 9.01], [1.47, 2.1, 10.29], [-0.0, 4.32, 11.54], [-0.01, 5.4, 14.48], [-0.0, 1.88, 15.88], [1.48, 5.36, 17.1], [-0.0, 3.15, 18.28], [1.47, 0.92, 19.52], [0.0, 4.56, 20.78], [1.47, 2.34, 22.04], [0.0, 0.13, 23.29], [1.47, 3.75, 24.54], [0.0, 1.54, 25.83], [1.47, 6.34, 2.82], [0.0, 8.54, 4.01], [1.47, 10.77, 5.24], [0.0, 7.14, 6.5], [1.47, 9.36, 7.76], [0.01, 11.57, 9.02], [1.47, 7.94, 10.25], [0.02, 10.16, 11.56], [1.47, 6.55, 12.54], [0.04, 11.22, 14.43], [0.0, 7.73, 15.89], [1.45, 11.2, 17.1], [-0.0, 9.01, 18.27], [1.47, 6.77, 19.52], [0.0, 10.41, 20.77], [1.47, 8.19, 22.04], [0.0, 5.97, 23.28], [1.47, 9.6, 24.54], [0.0, 7.38, 25.83], [4.4, 6.34, 2.82], [2.94, 8.54, 4.01], [4.4, 10.77, 5.24], [2.94, 7.14, 6.5], [4.4, 9.36, 7.76], [2.93, 11.57, 9.02], [4.4, 7.94, 10.25], [2.92, 10.16, 11.56], [4.41, 6.55, 12.54], [2.9, 11.22, 14.43], [2.94, 7.74, 15.9], [4.4, 11.21, 17.1], [2.94, 9.0, 18.28], [4.4, 6.77, 19.52], [2.94, 10.41, 20.78], [4.4, 8.19, 22.04], [2.94, 5.97, 23.29], [4.4, 9.6, 24.54], [2.94, 7.38, 25.83], [-1.46, 11.22, 17.09]], "top_of_the_easiest_route_A": [[-1.47, 10.4, 0.21], [-2.94, 7.7, 1.79], [-1.47, 7.28, 27.57], [1.47, 4.55, 0.21], [0.0, 1.85, 1.79], [1.47, 1.44, 27.57], [1.47, 10.4, 0.21], [0.0, 7.7, 1.79], [1.47, 7.28, 27.57], [4.4, 10.4, 0.21], [2.94, 7.7, 1.79], [4.4, 7.28, 27.57], [-2.94, 6.3, 0.2], [-2.94, 9.8, 1.61], [-1.47, 10.99, 26.83], [0.0, 0.46, 0.2], [0.0, 3.95, 1.61], [1.47, 5.14, 26.83], [0.0, 6.3, 0.2], [0.0, 9.8, 1.61], [1.47, 10.99, 26.83], [2.94, 6.3, 0.2], [2.94, 9.8, 1.61], [4.4, 10.99, 26.83], [-1.47, 9.99, 3.14], [-2.94, 6.38, 4.38], [-1.48, 8.6, 5.65], [-2.94, 10.81, 6.9], [-1.48, 7.18, 8.15], [-2.95, 9.39, 9.42], [-1.48, 11.6, 10.64], [-2.96, 7.99, 11.95], [-1.46, 10.25, 13.27], [-1.5, 7.18, 14.49], [-2.94, 9.8, 16.1], [-1.46, 7.55, 17.44], [-2.93, 11.15, 18.7], [-1.45, 8.94, 19.95], [-2.93, 6.72, 21.2], [-1.46, 10.36, 22.46], [-2.93, 8.15, 23.72], [-1.46, 5.94, 24.96], [-2.94, 9.55, 26.25], [1.47, 4.14, 3.14], [-0.0, 0.53, 4.38], [1.46, 2.75, 5.65], [-0.01, 4.96, 6.9], [1.46, 1.33, 8.15], [-0.01, 3.55, 9.41], [1.46, 5.76, 10.66], [-0.03, 2.16, 11.95], [1.45, 4.43, 13.26], [1.45, 1.41, 14.48], [0.09, 4.24, 16.06], [1.49, 1.68, 17.46], [0.01, 5.3, 18.71], [1.47, 3.09, 19.96], [0.01, 0.87, 21.22], [1.48, 4.51, 22.46], [0.01, 2.3, 23.72], [1.47, 0.09, 24.96], [0.0, 3.7, 26.25], [1.47, 9.99, 3.14], [-0.0, 6.38, 4.38], [1.46, 8.6, 5.65], [-0.01, 10.81, 6.9], [1.46, 7.18, 8.15], [-0.01, 9.39, 9.41], [1.45, 11.61, 10.66], [-0.02, 7.99, 11.93], [1.42, 10.31, 13.31], [1.36, 7.41, 14.42], [0.01, 9.85, 16.08], [1.47, 7.54, 17.44], [0.02, 11.16, 18.68], [1.48, 8.94, 19.95], [0.01, 6.73, 21.21], [1.48, 10.36, 22.46], [0.01, 8.15, 23.72], [1.47, 5.94, 24.96], [0.0, 9.55, 26.25], [4.4, 9.99, 3.14], [2.93, 6.38, 4.38], [4.4, 8.6, 5.65], [2.93, 10.81, 6.9], [4.39, 7.18, 8.15], [2.92, 9.4, 9.41], [4.39, 11.61, 10.64], [2.94, 8.01, 11.93], [4.39, 10.32, 13.22], [4.27, 7.17, 14.44], [2.91, 9.85, 16.07], [4.39, 7.48, 17.48], [2.96, 11.14, 18.68], [4.42, 8.93, 19.95], [2.94, 6.72, 21.22], [4.41, 10.36, 22.46], [2.94, 8.15, 23.72], [4.41, 5.94, 24.96], [2.94, 9.55, 26.25], [-1.47, 6.34, 2.82], [-2.94, 8.55, 4.0], [-1.48, 10.77, 5.24], [-2.95, 7.14, 6.49], [-1.48, 9.36, 7.75], [-2.95, 11.58, 8.99], [-1.49, 7.96, 10.25], [-2.95, 10.17, 11.54], [-1.49, 6.57, 12.53], [-2.94, 7.71, 15.92], [-1.48, 11.22, 17.11], [-2.92, 8.99, 18.28], [-1.46, 6.76, 19.54], [-2.93, 10.39, 20.8], [-1.46, 8.18, 22.05], [-2.93, 5.96, 23.29], [-1.46, 9.59, 24.55], [-2.93, 7.38, 25.83], [1.46, 0.49, 2.82], [-0.0, 2.7, 4.0], [1.46, 4.93, 5.24], [-0.01, 1.3, 6.49], [1.46, 3.52, 7.75], [-0.01, 5.73, 8.99], [1.45, 2.11, 10.26], [-0.0, 4.34, 11.52], [1.42, 0.73, 12.55], [-0.01, 5.47, 14.46], [1.5, 5.37, 17.14], [0.02, 3.12, 18.34], [1.48, 0.9, 19.55], [0.01, 4.54, 20.8], [1.48, 2.33, 22.05], [0.01, 0.11, 23.3], [1.47, 3.74, 24.55], [0.0, 1.53, 25.83], [1.46, 6.34, 2.82], [-0.0, 8.55, 4.0], [1.46, 10.78, 5.24], [-0.01, 7.14, 6.49], [1.46, 9.36, 7.75], [-0.01, 11.58, 9.0], [1.45, 7.96, 10.25], [-0.02, 10.16, 11.54], [1.47, 6.57, 12.56], [-0.03, 11.31, 14.54], [-0.02, 7.74, 15.93], [1.5, 11.19, 17.1], [0.02, 8.98, 18.29], [1.48, 6.76, 19.55], [0.01, 10.38, 20.79], [1.48, 8.18, 22.05], [0.01, 5.96, 23.3], [1.47, 9.59, 24.55], [0.0, 7.38, 25.83], [4.4, 6.34, 2.82], [2.93, 8.55, 4.0], [4.4, 10.78, 5.24], [2.93, 7.14, 6.49], [4.39, 9.36, 7.75], [2.92, 11.58, 8.99], [4.39, 7.96, 10.24], [2.92, 10.18, 11.53], [4.38, 6.55, 12.52], [2.94, 11.24, 14.51], [4.85, 8.49, 15.76], [4.43, 11.21, 17.12], [2.95, 8.97, 18.27], [4.42, 6.75, 19.57], [2.95, 10.39, 20.79], [4.41, 8.17, 22.05], [2.94, 5.96, 23.3], [4.41, 9.59, 24.55], [2.94, 7.38, 25.83], [-2.93, 11.24, 14.54]]}, "notes_on_the_results": {"doubts": ["For O in place of N, with one N vacancy, at the boundary: the final single point at its highest point along [1-210] is magnetic, which lowers it by 0.06 eV in r²SCAN, and it wasn't relaxed in that state."]}, "run_times": ["search for forms and paths on the learned potential PET-MAD (175 atoms): 8,610 s on 16 vCPUs (AMD EPYC).", "r²SCAN relaxations of forms, paths and saddles in the DFT code, in which at least one calculation stopped for want of memory, 56 runs: 326 to 1,420 s each on 8 vCPUs (AMD EPYC, Intel Xeon).", "r²SCAN relaxations of forms, paths and saddles in the DFT code, 56 runs (175 atoms): 406 to 4,969 s each on 16 vCPUs (AMD EPYC, Intel Xeon).", "search for forms and paths on the learned potential PET-MAD, 10 runs (127 to 175 atoms): 3 to 2,767 s each on 8 vCPUs (AMD EPYC).", "r²SCAN relaxations of forms, paths and saddles in the DFT code, 11 runs (127 to 175 atoms): 385 to 3,952 s each on 8 vCPUs (AMD EPYC, Intel Xeon).", "r²SCAN single point, with a search for lower electronic states, in the DFT code, 25 runs (127 to 432 atoms): 46 to 244 s each on one H100.", "PBEsol stresses of the perfect crystal, for its lattice, in the DFT code (2 atoms): 7 s on 16 vCPUs (AMD EPYC).", "PBEsol single point, with a search for lower electronic states, in the DFT code, 12 runs (127 to 175 atoms): 30 to 58 s each on one H100.", "RPBE stresses of the perfect crystal, for its lattice, in the DFT code (2 atoms): 10 s on 16 vCPUs (AMD EPYC).", "RPBE single point, with a search for lower electronic states, in the DFT code, 12 runs (127 to 175 atoms): 24 to 101 s each on one H100.", "r²SCAN single point, with a search for lower electronic states, in the DFT code, 2 runs (128 to 176 atoms): 1,927 to 2,145 s each on 16 vCPUs (AMD EPYC, Intel Xeon).", "PBEsol single point, with a search for lower electronic states, in the DFT code, 2 runs (128 to 176 atoms): 1,269 to 1,589 s each on 16 vCPUs (Intel Xeon).", "RPBE single point, with a search for lower electronic states, in the DFT code, 2 runs (128 to 176 atoms): 1,427 to 3,344 s each on 16 vCPUs (Intel Xeon).", "r²SCAN relaxation (127 atoms): 221 s on 8 vCPUs (AMD EPYC).", "r²SCAN relaxation (431 atoms): 41 s on one H100."]}